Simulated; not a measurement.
{"formula": "FrTaF6", "space_group": "R-3", "property": "Bader charges", "method": {"name": "r²SCAN, with Bader's analysis of the density", "program": "our DFT code", "known_error": "In our tests on over 100 crystals, our DFT code's and VASP's mean charges of an element differed by 0.01 e in the median, and by about 0.3 e at most, in perchlorates, where our DFT code's match a calculation with all the electrons."}, "notes": ["A Bader charge is not an oxidation state: in a salt it's usually smaller, and in an alloy it also counts how the atoms share the space.", "Our own script averages the atoms' charges, and gives any maximum of the density on a bond between two like atoms of a non-metal or metalloid to those atoms.", "The values leave out spin–orbit coupling.", "The remaining notes are on the crystal's structure and ground state.", "Nearly all the compounds of Fr from which the hull is built are copies of like elements' compounds, so a missing competing phase is likelier than usual.", "The gap of a halide in r²SCAN is typically 25 to 35% too narrow, by our tests.", "With spin–orbit coupling a gap in r²SCAN is usually too narrow, so it needn't be nearer the real one than the gap without."], "structure": {"cell": {"a": 7.99, "c": 8.283}, "sites": [["Fr", "3a", 0, 0, 0], ["Ta", "3b", 0, 0, 0.5], ["F", "18f", 0.0471, 0.2127, 0.635]], "relaxed_in": "r²SCAN", "starting_structure": "a guess, made by putting other elements into another crystal's structure, with its cell estimated from like compounds, by learned potentials and a fit to DFT's volumes"}, "values": {"mean_charges_e": {"Fr": 0.98, "Ta": 3.29, "F": -0.71}, "mean_basin_volumes_Å3": {"Fr": 40.6, "Ta": 8.6, "F": 17.1}}, "ground_state": {"method": "r²SCAN", "program": "our DFT code", "energy_above_hull_meV_per_atom": 0, "magnetic_order": "none"}, "run_times": {"this_property": ["Our DFT code, r²SCAN single point with Bader charges (8 atoms, 275 k-points): 9 s on 4 vCPUs (AMD EPYC)."]}}